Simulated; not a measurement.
{"formula": "GdAtCl2", "space_group": "C2/m", "property": "orbital make-up of the electronic states", "method": {"name": "r²SCAN+rVV10, with Löwdin's projections of the states", "program": "our DFT code", "known_error": "In our tests on 61 crystals, our DFT code and VASP agreed within 0.05 eV on a centre and 1 point on a share nine times in ten, but another choice of orbitals often changes a share by 10 to 60% of itself, and typically moves a centre by 0.1 eV, or by 0.3 for an early metal's d and 0.7 for a metal's p."}, "notes": ["Our DFT code projects the states on free atoms' orbitals, made orthogonal by Löwdin's method, and our own script averages over energy, so counts and shares are approximate.", "A shell's centre is the mean energy of the middle 80% of its filled states, over all its element's atoms, and its marks are the means around their 10% and 90% points. Its count includes its share of the bonds, so a formally empty shell has one too.", "r²SCAN puts Gd's filled 4f states about 3 eV too high, and its empty ones too low.", "Energies are from the valence-band top, and states are counted down to −12 eV, or −17 for Gd 5d, At 6p and Cl 3p. A shell may have gaps between its marks, so its centre is a mean and needn't be a level. Weight in a distant band can pull a mark far out, and the centre too.", "The shares of the highest filled and the lowest empty state are means over any states that are degenerate with them. Those within 0.3 eV can differ, since a flatter band nearby can outweigh that state.", "The rest of the states lies in shells that aren't named, such as most elements' outer s, or in no orbital, as between the atoms. Most metals' empty p shells aren't projected on, so their neighbours' counts and shares take in part of that weight.", "The d shell of Gd is wide enough to take in part of the neighbours' states, so its weight in the filled states can be too high.", "These states are calculated without spin–orbit coupling, which would split At 6p and Gd 4f.", "The remaining notes are on the crystal's structure and ground state.", "Nearly all the compounds of At from which the hull is built are copies of like elements' compounds, so a missing competing phase is likelier than usual.", "Spin–orbit coupling, left out unless a result names it, is strong in At. In our r²SCAN tests it raised four astatides' formation energies by 0.2 eV per At atom, lowered KAtF₄'s by as much, and narrowed the astatides' gaps by up to 0.9 eV.", "The gap of a halide in r²SCAN+rVV10 is typically 25 to 35% too narrow, by our tests.", "With spin–orbit coupling a gap in r²SCAN+rVV10 is usually too narrow, so it needn't be nearer the real one than the gap without.", "r²SCAN+rVV10 can choose the wrong magnetic order, or give one to a crystal that really has none."], "structure": {"cell": {"a": 6.794, "b": 13.271, "c": 6.473, "beta": 99.32}, "sites": [["Gd", "4g", 0, 0.1681, 0], ["At", "4i", 0.2291, 0, 0.2842], ["Cl", "8j", 0.2853, 0.1916, 0.7649]], "relaxed_in": "r²SCAN+rVV10", "starting_structure": "a guess, made by putting other elements into another crystal's structure, with its cell estimated from like compounds, by learned potentials and a fit to DFT's volumes"}, "values": {"filled_shells": {"Gd 5d": {"electrons_per_atom": 1.7, "centre_eV": null, "lower_mark_eV": null, "upper_mark_eV": -0.7}, "Gd 4f": {"electrons_per_atom": 7.1, "centre_eV": -4.43, "lower_mark_eV": -4.5, "upper_mark_eV": -4.3}, "At 6p": {"electrons_per_atom": 5.2, "centre_eV": -0.79, "lower_mark_eV": -2.0, "upper_mark_eV": -0.1}, "Cl 3p": {"electrons_per_atom": 5.4, "centre_eV": -2.75, "lower_mark_eV": -3.6, "upper_mark_eV": -1.8}}, "shares_within_0.3_eV_of_the_valence_band_top_percent": {"At 6p": 88, "Gd 5d": 6, "Cl 3p": 4, "Gd 4f": 1, "the rest": 1}, "shares_within_0.3_eV_of_the_conduction_band_bottom_percent": {"Gd 4f": 97, "Gd 5d": 1, "Cl 3p": 1, "the rest": 1}, "shares_of_the_highest_filled_state_percent": {"At 6p": 91, "Gd 5d": 6, "Cl 3p": 2, "Gd 4f": 1, "the rest": 1}, "shares_of_the_lowest_empty_state_percent": {"Gd 4f": 97, "Gd 5d": 2, "the rest": 1}}, "ground_state": {"method": "r²SCAN+rVV10", "program": "our DFT code", "energy_above_hull_meV_per_atom": 49, "magnetic_order": "antiferromagnetic"}, "notes_on_the_results": {"notes": ["Part of Gd 5d lies far down, among the s bands, which pull its lower mark down to −14.1 eV, and can pull its centre too, which comes out at −3.67 eV, so neither is given as a value."]}, "run_times": {"this_property": ["Our DFT code, r²SCAN+rVV10 single point with density of states (8 atoms, 100 k-points, 900-point k-mesh for the density of states, spin-polarised): 3.5 min on 16 vCPUs (Intel Xeon)."]}}